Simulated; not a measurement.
{"formula": "CsGe2Cl5", "space_group": "I4/mcm", "property": "orbital make-up of the electronic states", "method": {"name": "r²SCAN+rVV10, with Löwdin's projections of the states", "program": "our DFT code", "known_error": "In our tests on 61 crystals, our DFT code and VASP agreed within 0.05 eV on a centre and 1 point on a share nine times in ten, but another choice of orbitals often changes a share by 10 to 60% of itself, and typically moves a centre by 0.1 eV, or by 0.3 for an early metal's d and 0.7 for a metal's p."}, "notes": ["Our DFT code projects the states on free atoms' orbitals, made orthogonal by Löwdin's method, and our own script averages over energy, so counts and shares are approximate.", "A shell's centre is the mean energy of the middle 80% of its filled states, over all its element's atoms, and its marks are the means around their 10% and 90% points. Its count includes its share of the bonds, so a formally empty shell has one too.", "Energies are from the valence-band top, and states are counted down to −17 eV. A shell may have gaps between its marks, so its centre is a mean and needn't be a level. Weight in a distant band can pull a mark far out, and the centre too.", "The shares of the highest filled and the lowest empty state are means over any states that are degenerate with them. Those within 0.3 eV can differ, since a flatter band nearby can outweigh that state.", "The rest of the states lies in shells that aren't named, such as most elements' outer s, or in no orbital, as between the atoms. Most metals' empty p shells aren't projected on, so their neighbours' counts and shares take in part of that weight.", "The empty d shell of Cs isn't projected on, so the other atoms' shares take in part of that weight.", "These states are calculated without spin–orbit coupling, which would split Cs 5p.", "The remaining notes are on the crystal's structure and ground state.", "The gap of a halide in r²SCAN+rVV10 is typically 25 to 35% too narrow, by our tests."], "caution": "The crystal's structure or ground state is in some doubt; see the notes after the results.", "values": {"filled_shells": {"Cs 5p": {"electrons_per_atom": 6.0, "centre_eV": -6.36, "lower_mark_eV": -6.5, "upper_mark_eV": -5.8}, "Ge 4s": {"electrons_per_atom": 1.9, "centre_eV": -5.2, "lower_mark_eV": -9.7, "upper_mark_eV": -0.2}, "Ge 4p": {"electrons_per_atom": 1.6, "centre_eV": null, "lower_mark_eV": null, "upper_mark_eV": -0.5}, "Cl 3p": {"electrons_per_atom": 5.4, "centre_eV": -2.02, "lower_mark_eV": -4.3, "upper_mark_eV": -0.8}}, "shares_within_0.3_eV_of_the_valence_band_top_percent": {"Cl 3p": 61, "Ge 4s": 26, "Ge 4p": 13, "the rest": 1}, "shares_within_0.3_eV_of_the_conduction_band_bottom_percent": {"Ge 4p": 90, "Cl 3p": 5, "the rest": 5}, "shares_of_the_highest_filled_state_percent": {"Cl 3p": 60, "Ge 4s": 27, "Ge 4p": 12, "the rest": 1}, "shares_of_the_lowest_empty_state_percent": {"Ge 4p": 95, "Cl 3p": 1, "the rest": 3}}, "structure": {"cell": {"a": 7.999, "c": 14.346}, "sites": [["Cs", "4a", 0, 0, 0.25], ["Ge", "8h", 0.2094, 0.7094, 0], ["Cl", "4c", 0, 0, 0], ["Cl", "16l", 0.1568, 0.6568, 0.3773]], "relaxed_in": "r²SCAN+rVV10", "starting_structure": "a guess, made by putting other elements into another crystal's structure, and relaxing or resizing it with learned potentials"}, "ground_state": {"method": "r²SCAN+rVV10", "program": "our DFT code", "energy_above_hull_meV_per_atom": 15, "magnetic_order": "none"}, "notes_on_the_results": {"notes": ["Part of Ge 4p lies far down, among the s bands, which pull its lower mark down to −14.5 eV, and can pull its centre too, which comes out at −4.21 eV, so neither is given as a value.", "The highest energy at which Cs 5p holds most of the states is −6.15 eV, and the next band begins 2.20 eV above that.", "The remaining notes are on the crystal's structure and ground state.", "Learned potentials relaxed some other structures of this formula and put them higher, and DFT didn't calculate them, so one may still be lower."]}, "run_times": {"this_property": ["Our DFT code, r²SCAN+rVV10 single point with density of states (16 atoms, 4×4×4 k-mesh, 8×8×8 k-mesh for the density of states): 22 s on 16 vCPUs (Intel Xeon)."]}}